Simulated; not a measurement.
{"material": "P6₃/mmc Re(0001) on R3m GeTe(11-20)", "family": "metals on semiconductors and insulators", "design": {"substrate": "GeTe", "film": "Re", "fit": 1}, "method": "One abrupt interface between two stoichiometric slabs in vacuum, at 0 K, with the film strained to the substrate. Indices are on the axes of each space group's standard setting. Each crystal was relaxed beforehand in r²SCAN+rVV10 in VASP. The learned potential PET-MAD ranked its faces and endings, and with D3 chose the arrangement, and but for magnetic metals and some other magnets set the film's thinning and inner displacements and each slab's far face, which DFT holds as they are. r²SCAN+rVV10 in our DFT code (PAW, 480 eV, dipole correction) relaxed up to 6 Å on each side of the interface, and the same atoms of each slab alone, for up to three pairs of endings. The values are those of the pair with the highest work of separation less the cost of its two cuts, which is the potential's less what the bare slabs gain in DFT. Band edges are those of the unstrained bulk crystals in HSE06, plus any spin–orbit shift, lined up by the atoms' potentials in each slab's middle, and followed to the interface along any field there. The spin–orbit shifts of GeTe are HSE06's own, on that build. They're how far the whole zone's edges move, against the mean potential, when the coupling is turned on.", "check_against_measurements": {"summary": "The barriers were compared with published measurements on 249 pairs, whatever face was measured and with a pair's two barriers related by its measured gap, and were 0.45 eV off for electrons and 0.53 for holes (root mean square), with the largest misses on wide gaps. Their differences between two substrates under one metal beat predicting none, though for electrons only narrowly without the gaps of over 5 eV, but those between two metals on one substrate didn't: they were 0.44 eV off against 0.38, though 70% of those measured at 0.2 eV or more had the right sign. The works were compared with those of 62 pairs, mostly from liquid drops on ceramics or glass and then raised by 28% (the median by which the solid metals' calculated surface energies exceed their liquids' measured surface tensions), and were 0.76 J/m² too high on average, most of all on nitrides, SiC and diamond, and their differences were worse than predicting none (1.04 against 0.54 J/m²). The dipole is unchecked. Where two metals' barriers were calculated to differ by 0.65 eV or more, the measured difference was typically a third of that, so a ranking of metals is the calculation's, and may not hold in real contacts. The 25 electron barriers that were calculated at 0.6 eV or less, with 1.5 eV or more for holes, were 0.5 eV too low on average. About a fifth of the library was added after this comparison: most of its magnets, ordered alloys and semimetals, every crystal of over 24 atoms, and those with Pr, Nd or a noble gas. Eleven electron barriers with those metals, seven of them Cr's, were then 0.77 eV off, or 0.43 without Cr on BN, which was 2.2 eV too low. Three more were stopped unfinished.", "properties": {"electron barrier": {"bar": "missed, with an error in a change of substrate of 0.63 eV, against a bar of 0.40 and 1.31 for predicting no change", "least_change_taken_as_resolved": "0.65 eV"}, "hole barrier": {"bar": "missed, with an error in a change of substrate of 0.80 eV, against a bar of 0.40 and 1.71 for predicting no change", "least_change_taken_as_resolved": "0.8 eV"}}, "failed": {"a barrier's change between two metals on one substrate": "an error of 0.44 eV, against a bar of 0.40 and 0.38 for predicting no change", "work of separation": "an error in a change of 1.04 J/m², against a bar of 0.45 and 0.54 for predicting no change"}}, "known_limit": "Against measurements of liquid metals on crystals with a gap, this method's works of separation did worse than predicting no change. They are those of ideal, clean faces, and can be many times the measured ones, above all on diamond, SiC and nitrides. Our DFT code often warns that a k-mesh, which is shifted off Γ, lacks the crystal's symmetry. For 107 bulk crystals with that warning, the HSE06 gaps were within 0.1 eV of VASP's. Its effect on the slabs is untested.", "warnings": ["Nothing tests how far the two crystals would react in time, or whether this interface could be grown. Other faces, endings or oxygen contents can give very different values."], "caution": "Some of these results are doubtful; see the notes after them.", "substrate": {"formula": "GeTe", "space_group": "R3m", "lattice_lengths_A": [4.177, 4.177, 10.751], "face": "(11-20)", "cells_in_the_ending": 1, "outer_planes_before_relaxing": "GeTe, GeTe at 2.1 Å", "on_the_relaxed_bare_face": "each element's outermost atom lies at a depth of 0.0 Å for Te and 0.2 Å for Ge", "hse06_gap_eV": 0.6, "r2scan_rvv10_gap_without_spin_orbit_coupling_eV": 0.55, "spin_orbit_coupling_included": true, "bare_ionisation_energy_eV": 4.65, "bare_electron_affinity_eV": 4.05}, "film": {"formula": "Re", "space_group": "P6_3/mmc", "lattice_lengths_A": [2.751, 2.751, 4.448], "face": "(0001)", "cells_in_the_ending": 1, "outer_planes_before_relaxing": "Re, Re at 2.2 Å", "note": "The lattice lengths are the unstrained crystal's, and the bare levels the strained film's.", "bare_work_function_eV": 4.85}, "fit": "11 cells of Re(0001) on 3 of GeTe(11-20), with [14-50] along [1-102], in 77.8 Å² and 132 atoms; the film is strained by +5.0% and +2.8% in the plane and −2.5% along its normal", "values": {"electron_barrier_eV": 0.35, "hole_barrier_eV": 0.25, "work_of_separation_J_per_m2": 2.53, "shortest_distance_across_A": 2.45, "interface_dipole_eV": 0.45}, "standard_errors": {}, "definitions": {"electron_barrier_eV": "The substrate's conduction edge less the Fermi level.", "hole_barrier_eV": "The Fermi level less the substrate's valence edge.", "work_of_separation_J_per_m2": "The energy to part the interface into two relaxed slabs, with the film still strained.", "shortest_distance_across_A": "The shortest distance between an atom of the substrate and one of the film.", "interface_dipole_eV": "How far joining raises the film's levels against the substrate's, from where a common vacuum level puts them."}, "search": ["the learned potential PET-MAD, with D3's dispersion, relaxed 32 placings, and has a work of separation of 2.70 J/m² for this one", "GeTe ends, before relaxing and in one cell of its face, in GeTe, GeTe at 2.1 Å", "Re ends, before relaxing and in one cell of its face, in Re, Re at 2.2 Å"], "other_endings": [], "bonding": "shortest distance across 2.45 Å (Re–Ge, the film's atom first); contacts within 1.17 times their covalent radii and 0.7 Å of both atoms' shortest: Re–Ge 11.6 per nm² at 2.45–2.76 Å, Re–Te 11.6 per nm² at 2.68–2.92 Å", "structure": {"cell_A": [[4.6, 6.002, 0.0], [-8.358, 6.002, 0.0], [0.0, 0.0, 48.0]], "symbols": "Ge Te Ge Te Ge Te Ge Te Ge Te Ge Te Ge Te Ge Te Ge Te Ge Te Ge Te Ge Te Ge Te Ge Te Ge Te Ge Te Ge Te Ge Te Ge Te Ge Te Ge Te Ge Te Ge Te Ge Te Ge Te Ge Te Ge Te Ge Te Ge Te Ge Te Ge Te Ge Te Ge Te Re Re Re Re Re Re Re Re Re Re Re Re Re Re Re Re Re Re Re Re Re Re Re Re Re Re Re Re Re Re Re Re Re Re Re Re Re Re Re Re Re Re Re Re Re Re Re Re Re Re Re Re Re Re Re Re Re Re Re Re Re Re Re Re Re Re", "substrate_atoms": 66, "positions_from_the_learned_potential_A": [[-4.34, 6.07, 7.29], [0.07, 8.76, 7.02], [-1.96, 8.94, 8.9], [-6.56, 5.78, 9.1], [-4.13, 6.08, 11.37], [0.1, 8.8, 11.29], [-1.76, 8.99, 13.35], [-6.51, 5.79, 13.35], [-4.06, 5.99, 15.44], [0.11, 8.8, 15.44], [-1.76, 8.99, 17.53], [-6.51, 5.79, 17.53], [-4.06, 5.99, 19.62], [0.11, 8.8, 19.62], [-1.76, 8.99, 21.71], [-6.51, 5.79, 21.71], [-4.24, 5.93, 23.87], [0.14, 8.76, 23.89], [-1.9, 9.0, 25.85], [-6.49, 5.75, 25.91], [-3.15, 5.37, 28.37], [0.0, 8.44, 28.04], [4.3, 6.07, 7.29], [-4.25, 8.76, 7.02], [2.08, 2.94, 8.9], [2.08, 5.78, 9.1], [-0.09, 0.08, 11.37], [-4.22, 8.8, 11.29], [2.28, 2.99, 13.35], [2.13, 5.79, 13.35], [4.58, 5.99, 15.44], [-4.21, 8.8, 15.44], [2.28, 2.99, 17.53], [2.13, 5.79, 17.53], [4.58, 5.99, 19.62], [-4.21, 8.8, 19.62], [2.28, 2.99, 21.71], [2.13, 5.79, 21.71], [-3.8, 11.93, 23.88], [-4.22, 8.76, 23.88], [2.19, 2.99, 25.87], [2.25, 5.77, 25.77], [-7.79, 6.41, 28.37], [-4.06, 8.56, 28.15], [-0.02, 6.07, 7.29], [-0.21, 2.76, 7.02], [-2.24, 2.94, 8.9], [-2.24, 5.78, 9.1], [0.19, 6.08, 11.37], [-0.18, 2.79, 11.29], [-2.04, 2.99, 13.35], [-2.19, 5.79, 13.35], [0.26, 5.99, 15.44], [-0.17, 2.79, 15.44], [-2.04, 2.99, 17.53], [-2.19, 5.79, 17.53], [0.26, 5.99, 19.62], [-0.17, 2.79, 19.62], [-2.04, 2.99, 21.71], [-2.19, 5.79, 21.71], [0.17, 5.95, 23.8], [-0.13, 2.77, 23.87], [-2.15, 2.98, 25.81], [-2.29, 5.77, 25.85], [2.4, 6.24, 28.38], [-0.17, 3.89, 28.12], [-6.72, 7.86, 40.98], [-6.4, 6.23, 38.95], [-6.72, 7.86, 36.73], [-6.4, 6.23, 34.61], [-6.72, 7.86, 32.42], [-6.36, 6.25, 30.39], [-0.22, 4.04, 40.98], [0.09, 2.41, 38.95], [-0.22, 4.04, 36.73], [0.08, 2.41, 34.61], [-0.22, 4.04, 32.39], [0.12, 2.38, 30.31], [-2.08, 6.22, 40.98], [-1.77, 4.59, 38.95], [-2.08, 6.22, 36.73], [-1.78, 4.59, 34.59], [-2.09, 6.21, 32.38], [-1.72, 4.58, 30.28], [-3.03, 11.13, 40.98], [-2.72, 9.51, 38.95], [-3.03, 11.13, 36.73], [-2.71, 9.5, 34.61], [-3.03, 11.13, 32.41], [-2.71, 9.57, 30.31], [-1.14, 1.31, 40.98], [3.78, 5.69, 38.95], [-1.13, 1.31, 36.73], [3.78, 5.7, 34.61], [-1.16, 1.33, 32.38], [3.78, 5.66, 30.39], [-3.0, 3.49, 40.98], [1.92, 7.87, 38.95], [-2.99, 3.49, 36.73], [1.9, 7.87, 34.6], [-3.0, 3.51, 32.35], [1.83, 7.9, 30.26], [-4.86, 5.67, 40.98], [-4.54, 4.05, 38.95], [-4.86, 5.68, 36.73], [-4.54, 4.04, 34.61], [-4.83, 5.68, 32.42], [-4.56, 4.05, 30.24], [-3.95, 8.4, 40.98], [-3.63, 6.78, 38.95], [-3.94, 8.4, 36.73], [-3.63, 6.78, 34.61], [-3.93, 8.42, 32.4], [-3.68, 6.84, 30.28], [2.55, 4.58, 40.98], [-5.49, 8.96, 38.95], [2.55, 4.59, 36.73], [-5.49, 8.96, 34.61], [2.53, 4.6, 32.42], [-5.53, 8.99, 30.39], [0.69, 6.77, 40.98], [1.01, 5.14, 38.95], [0.69, 6.77, 36.73], [0.99, 5.15, 34.61], [0.69, 6.78, 32.34], [1.01, 5.11, 30.27], [-1.17, 8.95, 40.98], [-0.86, 7.32, 38.95], [-1.17, 8.95, 36.73], [-0.86, 7.32, 34.58], [-1.16, 8.96, 32.36], [-0.88, 7.34, 30.34]], "relaxed_positions_A": [[-4.34, 6.07, 7.29], [0.07, 8.76, 7.02], [-1.96, 8.94, 8.9], [-6.56, 5.78, 9.1], [-4.13, 6.08, 11.37], [0.1, 8.8, 11.29], [-1.76, 8.99, 13.35], [-6.51, 5.79, 13.35], [-4.06, 5.99, 15.44], [0.11, 8.8, 15.44], [-1.76, 8.99, 17.53], [-6.51, 5.79, 17.53], [-4.06, 5.99, 19.62], [0.11, 8.8, 19.62], [-1.76, 8.99, 21.71], [-6.51, 5.79, 21.71], [-4.22, 5.97, 23.83], [0.14, 8.79, 23.85], [-1.85, 9.03, 25.88], [-6.48, 5.79, 25.88], [-3.24, 5.31, 28.38], [0.05, 8.43, 28.03], [4.3, 6.07, 7.29], [-4.25, 8.76, 7.02], [2.08, 2.94, 8.9], [2.08, 5.78, 9.1], [-0.09, 0.08, 11.37], [-4.22, 8.8, 11.29], [2.28, 2.99, 13.35], [2.13, 5.79, 13.35], [4.58, 5.99, 15.44], [-4.21, 8.8, 15.44], [2.28, 2.99, 17.53], [2.13, 5.79, 17.53], [4.58, 5.99, 19.62], [-4.21, 8.8, 19.62], [2.28, 2.99, 21.71], [2.13, 5.79, 21.71], [-3.78, 11.97, 23.87], [-4.21, 8.79, 23.84], [2.24, 3.01, 25.88], [2.25, 5.8, 25.73], [-7.78, 6.45, 28.4], [-4.07, 8.56, 28.12], [-0.02, 6.07, 7.29], [-0.21, 2.76, 7.02], [-2.24, 2.94, 8.9], [-2.24, 5.78, 9.1], [0.19, 6.08, 11.37], [-0.18, 2.79, 11.29], [-2.04, 2.99, 13.35], [-2.19, 5.79, 13.35], [0.26, 5.99, 15.44], [-0.17, 2.79, 15.44], [-2.04, 2.99, 17.53], [-2.19, 5.79, 17.53], [0.26, 5.99, 19.62], [-0.17, 2.79, 19.62], [-2.04, 2.99, 21.71], [-2.19, 5.79, 21.71], [0.18, 5.99, 23.79], [-0.11, 2.8, 23.86], [-2.06, 3.05, 25.84], [-2.3, 5.78, 25.81], [2.33, 6.18, 28.4], [-0.22, 3.82, 28.1], [-6.74, 7.84, 41.0], [-6.42, 6.22, 38.98], [-6.73, 7.84, 36.76], [-6.42, 6.23, 34.66], [-6.74, 7.83, 32.43], [-6.37, 6.23, 30.38], [-0.24, 4.02, 41.0], [0.08, 2.4, 38.98], [-0.24, 4.03, 36.76], [0.07, 2.42, 34.65], [-0.24, 4.04, 32.37], [0.11, 2.37, 30.33], [-2.1, 6.2, 41.0], [-1.79, 4.58, 38.98], [-2.1, 6.21, 36.76], [-1.79, 4.6, 34.64], [-2.09, 6.21, 32.39], [-1.75, 4.59, 30.28], [-3.05, 11.12, 41.0], [-2.73, 9.49, 38.98], [-3.05, 11.12, 36.76], [-2.73, 9.51, 34.66], [-3.03, 11.11, 32.42], [-2.73, 9.56, 30.31], [-1.15, 1.29, 41.0], [3.76, 5.67, 38.98], [-1.15, 1.3, 36.76], [3.75, 5.71, 34.66], [-1.16, 1.32, 32.4], [3.76, 5.68, 30.4], [-3.01, 3.48, 41.0], [1.9, 7.85, 38.98], [-3.01, 3.48, 36.76], [1.88, 7.89, 34.65], [-3.01, 3.5, 32.35], [1.84, 7.89, 30.28], [-4.88, 5.66, 41.0], [-4.56, 4.03, 38.98], [-4.87, 5.66, 36.76], [-4.57, 4.05, 34.65], [-4.84, 5.67, 32.41], [-4.58, 4.04, 30.27], [-3.96, 8.39, 41.0], [-3.65, 6.76, 38.98], [-3.96, 8.39, 36.76], [-3.66, 6.8, 34.65], [-3.95, 8.42, 32.37], [-3.67, 6.81, 30.29], [2.53, 4.57, 41.0], [-5.51, 8.94, 38.98], [2.54, 4.57, 36.76], [-5.51, 8.98, 34.66], [2.53, 4.58, 32.42], [-5.55, 8.97, 30.37], [0.67, 6.75, 41.0], [0.99, 5.13, 38.98], [0.68, 6.75, 36.76], [0.97, 5.15, 34.66], [0.68, 6.77, 32.36], [1.01, 5.11, 30.27], [-1.19, 8.93, 41.0], [-0.87, 7.31, 38.98], [-1.19, 8.94, 36.76], [-0.89, 7.32, 34.64], [-1.16, 8.93, 32.38], [-0.88, 7.34, 30.35]], "largest_force_eV_per_A": 0.056}, "notes_on_the_results": {"warnings": ["The joined cell has rearranged, moving an atom of Ge in GeTe by 2.1 Å, and another search could end elsewhere.", "The crystals have begun to react or mix, and the values include that. These atoms have lost at least half of their shortest bonds to their own crystal, and are bonded to the other: 1 Ge of GeTe (from Te to Re).", "The comparison with measurements had no search of the whole zone, and took every spin–orbit shift from r²SCAN, so it doesn't test how the edges of GeTe are found here."]}, "run_times": ["structure search with the learned potential PET-MAD and D3 (132 atoms): 257 s on 16 vCPUs (AMD EPYC).", "r²SCAN+rVV10 potentials and edges of a bulk crystal in our DFT code (2 atoms): 11 s on 16 vCPUs (AMD EPYC).", "HSE06 band edges of a bulk crystal in our DFT code (2 atoms): 11 s on 16 vCPUs (AMD EPYC).", "r²SCAN+rVV10 relaxation of a slab in our DFT code, 3 runs (66 to 132 atoms): 54 to 385 s each on 16 vCPUs (AMD EPYC, Intel Xeon).", "r²SCAN+rVV10 single point of a slab in our DFT code (132 atoms): 166 s on 60 vCPUs (AMD EPYC).", "r²SCAN+rVV10 single point of a slab in our DFT code, 2 runs (66 atoms): 103 to 133 s each on 16 vCPUs (Intel Xeon).", "HSE06 band edges of GeTe, at listed points and over the zone, in our DFT code (2 atoms): 11 s on 16 vCPUs (AMD EPYC).", "HSE06 band edges of GeTe over the zone, without and with spin–orbit coupling, each started from r²SCAN, in our DFT code (2 atoms): 110 s on 16 vCPUs (Intel Xeon)."]}